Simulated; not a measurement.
{"material": "amorphous Ge₃₈As₁₀Si₁₀Se₄₂", "family": "chalcogenide glasses", "design": {"Ge": 38, "As": 10, "Sb": 0, "Si": 10, "Ga": 0, "chalcogens": {"Se": 100}}, "nominal_atomic_percent": {"Ge": 38, "As": 10, "Si": 10, "Se": 42.0}, "method": "One small cell of this glass, which a learned potential quenched from the melt. r²SCAN-D3 in the DFT code relaxed the atoms without spin, in a cell whose volume the potential had set, and HSE06 was run on the result. A gap lies between a cell's highest filled and lowest empty levels at Γ. The gap without tail states leaves about four orbitals per hundred atoms out of each band. The formation energy is from the elements' crystals, with no correction. The quench is many orders of magnitude faster than any real melt's, and the glass has no hydrogen or pores, so a deposited film may be denser or lighter. This composition may crystallise or unmix when it is really melted. In tests r²SCAN-D3 lowered the potential's resting cells by 20 to 75 meV/atom, so the potential's structures are approximate.", "check_against_measurements": "None of these values has been checked against measurements.", "atoms_in_the_cell": {"As": 8, "Ge": 31, "Se": 34, "Si": 8}, "shows_crystalline_order": false, "formation_energy_ev_per_atom": -0.117, "r2scan_gap_ev": 0.591, "r2scan_gap_without_tail_states_ev": 1.421, "hse06_gap_ev": 0.819, "hse06_gap_without_tail_states_ev": 1.761, "relaxation": {"converged": true, "steps": 15, "energy_change_ev": -1.86, "largest_force_left_ev_per_angstrom": 0.059}, "structure_from_the_learned_potential": {"cubic_cell_side_angstrom": 12.983, "positions_angstrom": {"As": [[1.301, 12.751, 2.704], [11.638, 11.148, 3.877], [6.804, 10.514, 7.847], [0.474, 10.583, 5.406], [10.414, 8.537, 6.827], [6.232, 2.884, 6.433], [10.076, 7.669, 3.082], [11.508, 6.818, 4.9]], "Ge": [[5.467, 4.798, 9.623], [6.885, 3.348, 0.023], [4.84, 7.223, 9.032], [6.798, 6.654, 3.471], [12.045, 10.574, 7.438], [0.501, 11.899, 9.257], [10.932, 2.896, 11.976], [1.051, 11.212, 0.668], [8.942, 10.866, 1.476], [3.226, 6.434, 2.783], [5.453, 8.56, 7.025], [3.162, 1.687, 7.468], [9.448, 4.156, 7.573], [8.781, 6.513, 7.194], [12.417, 2.705, 9.611], [1.671, 3.438, 10.476], [3.746, 9.09, 5.189], [0.417, 1.657, 1.295], [12.231, 4.845, 0.063], [8.074, 12.974, 4.836], [6.684, 1.141, 11.681], [12.974, 7.013, 10.505], [8.639, 2.78, 5.583], [2.71, 1.463, 11.609], [10.573, 0.04, 5.041], [9.889, 9.57, 4.643], [4.633, 12.719, 11.294], [6.367, 0.345, 6.732], [0.478, 8.245, 4.528], [7.835, 3.703, 9.43], [6.0, 10.824, 10.21]], "Se": [[4.511, 12.335, 5.354], [6.624, 6.638, 6.04], [10.746, 1.543, 1.416], [2.582, 2.904, 5.345], [5.159, 4.607, 3.099], [11.372, 10.565, 0.489], [3.268, 2.373, 0.85], [10.393, 12.349, 7.302], [4.699, 8.834, 10.994], [11.707, 4.577, 8.253], [12.639, 4.646, 2.474], [11.15, 7.027, 12.622], [2.39, 7.349, 8.694], [3.209, 3.959, 8.683], [5.065, 4.636, 11.955], [7.724, 10.501, 4.542], [2.774, 11.106, 8.621], [8.993, 4.1, 3.568], [2.408, 6.886, 5.201], [8.49, 12.629, 12.574], [9.919, 10.399, 10.139], [8.109, 7.281, 9.417], [4.881, 8.348, 3.069], [0.645, 1.112, 7.985], [8.841, 4.286, 11.628], [0.864, 9.264, 11.316], [7.014, 0.715, 2.761], [7.927, 9.104, 0.115], [1.462, 5.404, 11.999], [4.238, 11.668, 0.515], [0.828, 8.413, 2.111], [11.857, 2.096, 4.933], [0.588, 0.293, 12.085], [7.713, 1.312, 9.512]], "Si": [[4.714, 2.911, 4.617], [3.431, 0.335, 1.9], [11.626, 8.48, 1.414], [10.997, 3.132, 3.069], [4.922, 0.782, 3.641], [2.633, 9.237, 9.911], [8.755, 9.302, 8.517], [8.056, 10.655, 11.467]]}}, "structure_relaxed_by_dft": {"cubic_cell_side_angstrom": 12.983, "positions_angstrom": {"As": [[1.21, 0.124, 2.734], [11.62, 11.107, 3.832], [6.696, 10.595, 7.829], [0.398, 10.515, 5.395], [10.259, 8.507, 6.773], [6.198, 3.044, 6.343], [10.129, 7.603, 3.124], [11.531, 6.7, 4.91]], "Ge": [[5.499, 4.837, 9.86], [7.065, 3.603, 0.333], [5.065, 7.216, 9.042], [6.739, 6.735, 3.469], [12.102, 10.327, 7.503], [0.632, 11.839, 9.21], [10.863, 2.794, 12.01], [1.068, 11.326, 0.816], [8.978, 11.36, 1.546], [3.158, 6.431, 2.834], [5.46, 8.577, 6.954], [3.349, 1.677, 7.276], [9.386, 3.975, 7.495], [8.809, 6.429, 7.203], [12.381, 2.237, 9.374], [1.639, 3.296, 10.324], [3.647, 9.173, 5.189], [0.496, 1.813, 1.052], [12.188, 4.754, 0.095], [8.013, 12.912, 4.849], [6.677, 1.304, 12.099], [0.207, 6.982, 10.541], [8.513, 2.616, 5.512], [2.779, 1.341, 11.475], [10.526, 12.907, 5.038], [9.818, 9.579, 4.579], [4.789, 12.721, 11.584], [6.3, 0.456, 6.743], [0.404, 8.17, 4.561], [7.747, 3.66, 9.45], [5.962, 10.87, 10.216]], "Se": [[4.55, 12.436, 5.215], [6.609, 6.557, 6.027], [10.739, 1.682, 1.359], [2.62, 3.016, 5.307], [5.145, 4.697, 2.979], [11.313, 10.458, 0.429], [3.501, 2.307, 0.581], [10.522, 12.209, 7.329], [4.795, 8.808, 10.968], [11.591, 4.364, 8.371], [12.543, 4.737, 2.509], [11.274, 7.009, 12.605], [2.493, 7.199, 8.78], [3.402, 3.952, 8.769], [5.249, 4.961, 12.187], [7.613, 10.39, 4.394], [2.904, 11.002, 8.599], [8.934, 4.131, 3.607], [2.374, 6.915, 5.264], [8.721, 12.821, 12.313], [9.81, 10.284, 10.21], [8.06, 7.281, 9.365], [4.826, 8.393, 3.079], [0.929, 0.947, 7.737], [8.79, 4.294, 11.637], [1.012, 9.213, 11.368], [7.135, 0.701, 2.674], [7.632, 9.58, 0.454], [1.437, 5.165, 12.047], [4.054, 11.515, 0.575], [0.853, 8.462, 2.196], [11.792, 2.047, 4.938], [0.717, 0.142, 11.906], [6.953, 1.423, 9.686]], "Si": [[4.758, 2.997, 4.523], [3.389, 0.4, 1.865], [11.657, 8.442, 1.44], [10.94, 3.174, 3.135], [4.992, 0.88, 3.502], [2.684, 9.157, 9.881], [8.641, 9.356, 8.477], [8.003, 10.754, 11.542]]}}, "run_times": ["a learned potential's quench at 0.5 K/ps in LAMMPS, 4 melts to a run, 4 runs (400 atoms): 5,309 to 6,534 s each on 4 vCPUs (AMD EPYC, Intel Xeon).", "a learned potential's quench of 6 small cells in LAMMPS (79 atoms): 223 s on 4 vCPUs (AMD EPYC).", "r²SCAN-D3 relaxation, 6 runs (79 to 81 atoms): 103 to 330 s each on 16 vCPUs (AMD EPYC, Intel Xeon).", "r²SCAN-D3 single point, 6 runs (79 to 81 atoms): 8 to 19 s each on 16 vCPUs (AMD EPYC).", "HSE06 single point, 6 runs (79 to 81 atoms): 22 to 61 s each on 16 vCPUs (AMD EPYC, Intel Xeon)."]}